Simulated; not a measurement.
{"reaction": "W((CH3)3CN)2(N(CH3)2)2 + SiH2Cl2 → W((CH3)3CN)2(N(CH3)2)Cl + SiH2ClN(CH3)2", "what": "Exchange of ligands in the gas: N(CH3)2 on W changes places with Cl on the Si of SiH2Cl2.", "abbreviations": {"(CH3)3CN": "tert-butylimido, bound by N"}, "about": "One reaction of two uncharged molecules in the gas. The first is a precursor for atomic layer or chemical vapour deposition, a fragment of one or the product of its earlier exchanges, and the other a co-reactant, etchant, by-product or radical that it may meet. Such reactions run where doses overlap, and are only analogues of those on a surface. The reaction was listed by rule, so the same pair may react faster in another way, and its molecules may never have been made. Each is taken as a monomer, though some, such as BH3 and many of Al's, dimerise. Formulas show which atoms are joined, and no multiple bonds.", "method": {"program": "PySCF 2.15.1, in Gaussian basis sets with density fitting. Elements beyond Kr have scalar-relativistic core potentials, and lighter ones no relativity.", "search": "The learned potential OrbMol-v2 searched each molecule's shapes, conformers and spins. It sought the path from random guesses with the bonds half made, and by drawing the free molecules together, and followed each saddle down on both sides. Isomers of one complex are taken to interconvert freely.", "structures": "The lowest few forms of each molecule and the lowest path's saddles were relaxed in ωB97X-D3(BJ), in def2-TZVP with def2-SVP on C and H. So were that path's intermediates, and the reactants' complex and the deepest one where the potential binds them by over 34 kJ/mol, in one whole spin. That functional also gave the harmonic vibrations (by finite differences), the dipoles, the Mayer bond orders and the Hirshfeld charges, whose free atoms are spherical, spin-restricted Hartree–Fock ones.", "energies": "Single points on those structures in def2-TZVPD, with no counterpoise correction. ωB97M-V is the main method, and each molecule has the spin that is lowest in it. Open shells are unrestricted, and so is a singlet saddle, pair's complex or molecule with a partly filled d shell, where ωB97X-D3(BJ) finds that lower. Those states were tested for stability only in that functional, from which the others start. The d⁰ molecules of Cr, Ru and Os were tested too, unless a doubt says otherwise, but are taken as open shells only where all four functionals prefer that by 8 kJ/mol or more, since exact exchange favours it. Other singlet molecules are restricted and untested. r²SCAN has no exact exchange, and usually puts barriers too low. Spin–orbit coupling is left out, but for the levels of free O, OH and halogen atoms, which are from separate first-order PBE0 runs in our DFT code.", "thermal_terms": "Ideal gases at 1 bar, of rigid rotors with unscaled harmonic vibrations, each in one conformer. The entropy of modes under about 100 cm⁻¹ is damped by Grimme's formula. All the methods share these terms.", "rates": "Transition-state theory from the free reactants over each saddle, with Eckart's tunnelling. That is in series with their meeting, as hard spheres 5 Å across, and with the products' parting, by detailed balance with such a meeting (or for a single product, with its falling apart at kT/h). They're forward rates, in the limit of high pressure, with any complex in a steady state. An error of 10 kJ/mol changes one eightfold at 300 °C. The shared entropies' error can be tenfold too, and isn't in the spread."}, "known_errors": ["Against measurements on small molecules, ωB97M-V missed three of our five marks. Its reaction enthalpies are off by 7 kJ/mol on average (8%) in 27 cases with no transition metal, which passed, and by 20 (24%) in 14 with one, which missed. Its 16 rates of abstraction are off threefold on average, which passed. Its 12 other rates are off twentyfold, and their changes between like cases by 106%, which missed. The worst are its only two of transition metals: Ti(NMe2)4 with NH3 is ten million times too slow, for no known reason, and Fe(CO)4 with H2, which changes spin, 20,000 times too fast. Its 20 activation energies are off by 7 kJ/mol (42%), which missed. In that order CCSD(T), which lacks that Ti case, is off by 6%, 16%, elevenfold, eightfold and 21%. Four more cases have no calculated rate. Nearly all the rates are of silanes and germanes, and none is of Mo, W, Ru, Rh or Ir, nor of an exchange between centres, a silylation, an addition to an oxo or a transfer of O.", "In 47 random cases with a rate, most of them small, a separate search from other random starts gave one over ten times higher in 1 (2%), by 300,000 times, and over ten times lower in 2.", "DFT refines only the potential's lowest saddle for a stage, unless that fails. "], "molecules": {"W((CH3)3CN)2(N(CH3)2)2": {"spin": "singlet", "reacting_bonds": ["W–N 1.97 Å, order 1.06"], "charges_e": ["W +0.65"], "dipole_D": 0.29, "symmetry_number": 2}, "SiH2Cl2": {"spin": "singlet", "reacting_bonds": ["Si–Cl 2.04 Å, order 1.18"], "charges_e": ["Si +0.35"], "dipole_D": 1.23, "symmetry_number": 2}, "W((CH3)3CN)2(N(CH3)2)Cl": {"spin": "singlet", "reacting_bonds": ["W–Cl 2.32 Å, order 0.98"], "charges_e": ["W +0.61"], "dipole_D": 3.6, "symmetry_number": 1}, "SiH2ClN(CH3)2": {"spin": "singlet", "reacting_bonds": ["Si–N 1.70 Å, order 1.21"], "charges_e": ["Si +0.36"], "dipole_D": 2.21, "symmetry_number": 1}}, "reaction_enthalpy_at_298_K_kJ_mol": {"ωB97M-V": -46.2, "PW6B95-D3(BJ)": -48.6, "PBE0-D3(BJ)": -47.2, "r²SCAN-D4": -47.7, "range": "2.4 kJ/mol, 5% of their mean size", "signs": "agree"}, "of_which_zero_point_kJ_mol": 3.8, "reaction_entropy_at_298_K_J_mol_K": 8.0, "ωB97M-V_reaction_free_energy_at_1_bar_kJ_mol": {"100 °C": -49.2, "200 °C": -50.1, "300 °C": -50.9, "400 °C": -51.8}, "paths": [{"whole_spin": "singlet", "tries": 224, "path": "The lowest found. A lower one may exist.", "stages": [{"saddle_between": "the reactants' complex and the products' complex, by descents on the potential, whose saddle is like this one", "imaginary_mode_cm-1": "119i", "enthalpy_over_the_free_reactants_at_298_K_kJ_mol": {"ωB97M-V": 0.6, "PW6B95-D3(BJ)": -7.8, "PBE0-D3(BJ)": 3.1, "r²SCAN-D4": 8.8, "range": "16.6 kJ/mol, of values near zero", "signs": "differ"}, "of_which_zero_point_kJ_mol": 11.4, "entropy_at_298_K_J_mol_K": -231.5, "parting": ["W–N 2.21 Å, order 0.45", "Si–Cl 2.26 Å, order 0.78"], "forming": ["W–Cl 2.75 Å, order 0.33", "Si–N 1.92 Å, order 0.79"], "other_bonds_between_the_two": ["W–Cl 3.15 Å, order 0.19"], "charge_on_the_first_reactants_atoms_e": 0.11, "structure_Å": "W 0.00 0.00 0.00; C -0.61 3.79 0.21; H -0.61 4.87 -0.03; H 0.16 3.60 0.97; H -1.59 3.53 0.64; C -0.34 2.96 -1.05; C -1.46 3.18 -2.08; H -1.26 2.60 -3.00; H -2.42 2.85 -1.67; H -1.53 4.24 -2.35; C 1.02 3.35 -1.66; H 1.25 2.72 -2.54; H 1.02 4.40 -1.98; H 1.82 3.21 -0.92; N -0.33 1.57 -0.68; C 2.70 1.74 1.83; H 2.25 2.51 1.19; H 2.02 1.57 2.68; H 3.65 2.13 2.22; C 2.91 0.44 1.05; C 3.80 0.69 -0.18; H 4.78 1.10 0.12; H 3.97 -0.25 -0.73; H 3.31 1.41 -0.86; C 3.55 -0.62 1.95; H 3.66 -1.57 1.41; H 4.55 -0.30 2.30; H 2.92 -0.80 2.84; N 1.63 -0.05 0.61; C -0.05 -0.28 -3.10; H -1.01 0.24 -3.05; H 0.75 0.48 -3.16; H -0.02 -0.90 -4.01; N 0.15 -1.12 -1.90; C 1.45 -1.81 -2.08; H 1.39 -2.49 -2.96; H 2.24 -1.08 -2.26; H 1.70 -2.39 -1.19; C -2.39 0.73 1.70; H -2.59 1.31 0.78; H -3.22 0.01 1.83; H -2.41 1.43 2.56; N -1.12 0.06 1.61; C -0.80 -0.68 2.82; H 0.21 -1.10 2.76; H -1.51 -1.52 2.97; H -0.86 -0.02 3.71; Cl -2.70 -0.90 -1.36; Si -1.27 -2.39 -1.77; H -1.10 -2.66 -3.24; H -2.08 -3.60 -1.46; Cl -0.38 -2.71 0.28"}], "lowest_complexes_found": [{"what": "the reactants' complex", "enthalpy_over_the_free_reactants_at_298_K_kJ_mol": {"ωB97M-V": -24.3, "PW6B95-D3(BJ)": -28.2, "PBE0-D3(BJ)": -23.1, "r²SCAN-D4": -17.1, "range": "11.1 kJ/mol, 48% of their mean size", "signs": "agree"}, "entropy_at_298_K_J_mol_K": -208.7, "parting": ["W–N 2.13 Å, order 0.60", "Si–Cl 2.12 Å, order 0.92"], "forming": ["W–Cl 2.96 Å, order 0.24", "Si–N 2.02 Å, order 0.60"], "charge_on_the_first_reactants_atoms_e": 0.24}]}], "rates": {"°C": [100, 200, 300, 400], "log10_rate_constant_cm3_per_molecule_and_s": {"ωB97M-V": [-18.5, -18.3, -18.1, -17.9], "PW6B95-D3(BJ)": [-17.4, -17.4, -17.3, -17.2], "PBE0-D3(BJ)": [-18.9, -18.6, -18.3, -18.1], "r²SCAN-D4": [-19.7, -19.2, -18.8, -18.5], "range": [2.3, 1.8, 1.5, 1.3]}, "ωB97M-V_log10_chance_per_collision": [-8.9, -8.7, -8.5, -8.4], "ωB97M-V_limited_at_300_°C_by": "a saddle", "ωB97M-V_tunnelling_factor_at_the_highest_saddle": [1.0, 1.0, 1.0, 1.0]}, "doubts": ["Some of these results are doubtful; see the notes after them."], "notes_on_the_results": {"doubts": ["Its highest saddle lies below the free reactants in electronic energy, where transition-state theory overstates the rate. No barrier was sought on the way into the complex before it."]}, "run_times": ["search over shapes, conformers and spins, with the learned potential OrbMol-v2, 2 runs (39 to 47 atoms): 207 to 465 s each on 16 vCPUs (AMD EPYC).", "ωB97X-D3(BJ) relaxations and vibrations, and single points in four functionals, in PySCF, 2 runs (39 to 47 atoms): 4,783 to 10,201 s each on 32 vCPUs (AMD EPYC).", "search over shapes, conformers and spins, with the learned potential OrbMol-v2, 2 runs (5 to 13 atoms): 13 to 32 s each on 4 vCPUs (AMD EPYC, Intel Xeon).", "ωB97X-D3(BJ) relaxations and vibrations, and single points in four functionals, in PySCF (5 atoms): 66 s on 4 vCPUs (AMD EPYC).", "ωB97X-D3(BJ) relaxations and vibrations, and single points in four functionals, in PySCF (13 atoms): 227 s on 8 vCPUs (Intel Xeon).", "search for a reaction's path, with the learned potential OrbMol-v2 (52 atoms): 5,807 s on 16 vCPUs (AMD EPYC).", "ωB97X-D3(BJ) saddle search and vibrations, and single points in four functionals, in PySCF (52 atoms): 20,206 s on 32 vCPUs (AMD EPYC).", "ωB97X-D3(BJ) relaxation of a complex, its vibrations, and single points in four functionals, in PySCF (52 atoms): 31,569 s on 32 vCPUs (Intel Xeon).", "search for a reaction's path, with the learned potential OrbMol-v2 (52 atoms): 5,111 s on 32 vCPUs (AMD EPYC)."]}